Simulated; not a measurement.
{"property": "segregation of a dopant, solute or vacancy to a planar fault", "host": "Ta", "host_structure": "bcc", "fault": "coherent twin boundary on (1 1 2)", "guest": "a vacancy of Ta", "series": ["Guests on sites of Ta at the coherent twin boundary on (1 1 2) in bcc Ta"], "definition": "A segregation energy is that of the cell with the guest at a site, less that with it at the reference, 8.8 Å from the fault's middle. A negative one means that the fault binds the guest. The crystal is mirrored across the boundary. As the clean fault relaxed, its two sides moved 0.5 Å sideways from the ideal structure's.", "method": "r²SCAN, with plane waves and PAW, in a fixed periodic cell of 156 sites, in which the faults lie 18 Å apart and the guest 9.3 Å from its images. The learned potential PET-MAD, which knows no charge, relaxed 15 starts, with the guest or its neighbours pushed off each site. r²SCAN relaxed every atom, from each ideal site, keeping each start's symmetry, with each grain's centre held sideways. The plane waves faded out smoothly about a cutoff of 330 eV, with Gaussian smearing of 0.2 eV, and energies are taken to zero width. It was relaxed on 4×4×1 k-points, and its energy is on 7×6×2 (generalised). The DFT code's search for lower electronic states ran on each final structure, on the coarser mesh, and included magnetic ones. PBEsol and RPBE repeated the main sites as single points on r²SCAN's structures, at 300 and 300 eV. The structures were scaled by 0.993 for PBEsol and 1.010 for RPBE, which brings the pure host to that functional's own volume. There is no spin–orbit coupling, and no vibration or temperature. Neighbours are listed out to 3.49 Å, or to 1.22 times the nearest one's distance if that is more.", "known_errors": "These segregation energies haven't been checked against measurements. Wider or longer cells, or denser k-meshes, moved the energies of ten substitutional solutes in nonmagnetic elemental metals by 0.005 eV (5%) on average, and at most by 0.02. Larger cells weren't tried in compounds. A search with three times the starts and no symmetry changed one of 13 cases drawn at random, none of them an interstitial, by over 0.01 eV. That was Ni in TiN, by 0.06, which can leave its site in several directions. A metal's expansion is an estimate, corrected by the finer mesh's stress and a guessed stiffness, and can differ by 0.05 Å from its relaxed structure's.", "doubts": ["Some of these results are doubtful; see the notes after them."], "segregation_energy_on_the_site_nearest_the_fault's_middle_eV": {"r2SCAN": 0.004, "PBEsol": -0.058, "RPBE": -0.008}, "agreement": "A method is within 0.01 of zero, so the sign is unsure. They span 0.062, or 266% of their mean size.", "lowest_site_near_the_fault": {"height_ang": -2.08, "segregation_energy_eV": {"r2SCAN": -0.383, "PBEsol": -0.41, "RPBE": -0.372}}, "sites": [{"height_ang": -0.67, "segregation_energy_eV": {"r2SCAN": 0.004, "PBEsol": -0.058, "RPBE": -0.008}, "r2SCAN": {"without_the_guest": {"neighbours_ang": "1 Ta at 2.810, 2 Ta at 2.856, 2 Ta at 2.862, 1 Ta at 2.909, 4 Ta at 3.054, 1 Ta at 3.258, 2 Ta at 3.385", "bader_charge_e": 0.02}, "neighbours_ang": "1 Ta at 2.456, 1 Ta at 2.545, 2 Ta at 2.695, 1 Ta at 2.722, 1 Ta at 2.810, 2 Ta at 3.052, 2 Ta at 3.090, 1 Ta at 3.304", "segregation_on_the_coarser_mesh_eV": 0.031}}, {"height_ang": -2.08, "segregation_energy_eV": {"r2SCAN": -0.383, "PBEsol": -0.41, "RPBE": -0.372}, "r2SCAN": {"without_the_guest": {"neighbours_ang": "1 Ta at 2.810, 1 Ta at 2.824, 2 Ta at 2.843, 2 Ta at 2.856, 2 Ta at 2.862, 1 Ta at 3.281, 2 Ta at 3.289, 2 Ta at 3.385", "bader_charge_e": -0.04}, "neighbours_ang": "1 Ta at 2.590, 2 Ta at 2.680, 1 Ta at 2.691, 2 Ta at 2.714, 2 Ta at 2.756, 1 Ta at 3.339, 2 Ta at 3.370, 2 Ta at 3.480", "segregation_on_the_coarser_mesh_eV": -0.366}}, {"height_ang": -3.38, "segregation_energy_eV": {"r2SCAN": 0.106}, "r2SCAN": {"without_the_guest": {"neighbours_ang": "2 Ta at 2.843, 3 Ta at 2.862, 2 Ta at 2.868, 1 Ta at 2.909, 1 Ta at 3.258, 2 Ta at 3.289, 2 Ta at 3.301, 1 Ta at 3.318", "bader_charge_e": 0.02}, "neighbours_ang": "1 Ta at 2.677, 2 Ta at 2.689, 1 Ta at 2.722, 2 Ta at 2.741, 1 Ta at 2.748, 1 Ta at 2.765, 1 Ta at 3.321, 2 Ta at 3.372, 1 Ta at 3.386, 2 Ta at 3.393", "segregation_on_the_coarser_mesh_eV": 0.116}}, {"height_ang": -7.44, "segregation_energy_eV": {"r2SCAN": -0.026}, "r2SCAN": {"without_the_guest": {"neighbours_ang": "7 Ta at 2.862, 1 Ta at 2.866, 3 Ta at 3.302, 3 Ta at 3.309", "bader_charge_e": 0.0}, "neighbours_ang": "1 Ta at 2.684, 3 Ta at 2.700, 4 Ta at 2.717, 2 Ta at 3.365, 4 Ta at 3.405", "segregation_on_the_coarser_mesh_eV": -0.021}}, {"height_ang": -8.79, "role": "the reference", "stands_at_eV": 0.0, "r2SCAN": {"without_the_guest": {"neighbours_ang": "8 Ta at 2.862, 6 Ta at 3.307", "bader_charge_e": 0.0}, "neighbours_ang": "2 Ta at 2.676, 6 Ta at 2.715, 2 Ta at 3.367, 4 Ta at 3.410"}}], "relaxation_volume_at_the_reference_from_the_cell's_pressure_r2SCAN_ang3": -7.7, "clean_fault_r2SCAN": {"energy_mJ_per_m2": 255, "expansion_along_the_normal_ang": 0.04, "volume_for_each_site_ang3": 18.09}, "perfect_crystal_r2SCAN": {"space_group": "Im-3m (229)", "unstrained_cell_to_which_the_indices_refer": {"a_ang": 3.305, "b_ang": 3.305, "c_ang": 3.305, "alpha": 90.0, "beta": 90.0, "gamma": 90.0}, "bulk_modulus_at_fixed_shape_and_sites_GPa": 200}, "structures_r2SCAN": {"about": "The atoms are those nearest the guest, in Å from it, with z along the fault's normal.", "cell_ang": [[0.0, -9.348, 0.0], [8.587, 4.674, 0.0], [0.0, 0.0, 35.15]], "at_a_height_of_-0.67_ang": ["Ta 2.455 0.000 -0.060", "Ta -0.379 0.000 2.517", "Ta 0.710 -2.232 -1.333", "Ta 0.710 2.232 -1.333", "Ta -2.722 0.000 -0.043", "Ta -1.078 0.000 -2.595", "Ta -1.440 2.355 1.303", "Ta -1.440 -2.355 1.303", "Ta 1.449 -2.362 1.368", "Ta 1.449 2.362 1.368", "Ta 1.791 0.000 -2.777", "Ta -2.138 2.428 -1.396", "Ta -2.138 -2.428 -1.396", "Ta 2.436 0.000 2.733", "Ta -3.332 0.000 2.672", "Ta 3.594 -2.304 -1.367", "Ta 3.594 2.304 -1.367", "Ta -0.117 -2.338 -4.017", "Ta -0.117 2.338 -4.017", "Ta 0.403 -2.298 4.028", "Ta 0.403 2.298 4.028", "Ta -0.090 -4.674 0.016", "Ta -3.956 0.000 -2.669", "Ta -4.288 2.336 1.342", "Ta -4.288 -2.336 1.342", "Ta -2.440 2.305 4.033", "Ta -2.440 -2.305 4.033"], "at_the_reference": ["Ta 0.910 0.000 2.516", "Ta -0.910 0.000 -2.516", "Ta 0.891 -2.227 -1.271", "Ta -0.891 2.227 1.271", "Ta 0.891 2.227 -1.271", "Ta -0.891 -2.227 1.271", "Ta 2.716 0.000 -0.004", "Ta -2.716 0.000 0.004", "Ta 1.934 0.000 -2.756", "Ta -1.934 0.000 2.756", "Ta 1.981 -2.411 1.375", "Ta -1.981 2.411 -1.375", "Ta 1.981 2.411 1.375", "Ta -1.981 -2.411 -1.375", "Ta -3.762 2.339 1.328", "Ta 3.762 -2.339 -1.328", "Ta -3.762 -2.339 1.328", "Ta 3.762 2.339 -1.328", "Ta 0.006 -2.328 3.999", "Ta -0.006 -2.328 -3.999", "Ta 0.006 2.328 3.999", "Ta -0.006 2.328 -3.999", "Ta 3.803 0.000 2.665", "Ta -3.803 0.000 -2.665", "Ta 0.000 4.674 0.000"]}, "notes_on_the_results": {"doubts": ["The two farthest sites differ by 0.026 eV, or 7% of the largest energy near the fault, so the reference is that uncertain.", "The guest made whole atomic planes slide, by up to 0.22 Å, which a lone guest couldn't do, so its energy there may be too low."]}, "run_times": ["r²SCAN relaxation of the perfect crystal, in the DFT code (1 atoms): 18 s on 8 vCPUs (AMD EPYC).", "a search of a boundary's structures on the learned potential PET-MAD (26 atoms): 58 s on 16 vCPUs (AMD EPYC).", "r²SCAN relaxation of a fault, with single points of it and of the perfect crystal, in the DFT code, in which at least one calculation stopped for want of memory (26 atoms): 2,275 s on 16 vCPUs (AMD EPYC).", "a search of a guest's sites and forms on the learned potential PET-MAD (156 atoms): 32 s on 16 vCPUs (AMD EPYC).", "r²SCAN runs of the wide cell without a guest, in the DFT code, 2 runs (156 atoms): 316 to 1,662 s each on 16 vCPUs (AMD EPYC, Intel Xeon).", "r²SCAN relaxation and single point of a guest at one site, in the DFT code, 5 runs (155 atoms): 2,153 to 5,331 s each on 32 vCPUs (AMD EPYC, AMD EPYC 9755, Intel Xeon).", "PBEsol search for the perfect crystal's volume, in the DFT code (1 atoms): 7 s on 8 vCPUs (AMD EPYC).", "PBEsol single points on r²SCAN's structures, in the DFT code, 3 runs (155 atoms): 1,657 to 2,906 s each on 16 vCPUs (Intel Xeon, Intel Xeon 6975P-C).", "RPBE search for the perfect crystal's volume, in the DFT code (1 atoms): 6 s on 8 vCPUs (AMD EPYC).", "RPBE single points on r²SCAN's structures, in the DFT code, 3 runs (155 atoms): 1,894 to 2,991 s each on 16 vCPUs (AMD EPYC 9755, Intel Xeon, Intel Xeon 6975P-C)."]}